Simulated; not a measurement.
{"material": "R-3m Sb₂Te₃(0001) on C2/c BiVO₄(010)", "family": "junctions of semiconductors and insulators", "design": {"substrate": "BiVO4", "film": "Sb2Te3", "fit": 1}, "method": "One abrupt interface between two stoichiometric slabs in vacuum, at 0 K, with the film strained to the substrate. Indices are on the axes of each space group's standard setting. Each crystal was relaxed beforehand in r²SCAN+rVV10 in VASP. The learned potential PET-MAD ranked its faces and endings, and with D3 chose the arrangement, and but for magnetic metals and some other magnets set the film's thinning and inner displacements and each slab's far face, which DFT holds as they are. r²SCAN+rVV10 in our DFT code (PAW, 480 eV, dipole correction) relaxed up to 6 Å on each side of the interface, and the same atoms of each slab alone, for up to three pairs of endings. The values are those of the pair with the highest work of separation less the cost of its two cuts, which is the potential's less what the bare slabs gain in DFT. Band edges are those of the unstrained bulk crystals in HSE06, plus any spin–orbit shift, lined up by the atoms' potentials in each slab's middle, and followed to the interface along any field there. The spin–orbit shifts of BiVO₄ and Sb₂Te₃ are HSE06's own, on that build. They're how far the whole zone's edges move, against the mean potential, when the coupling is turned on.", "check_against_measurements": {"summary": "The valence offsets were compared with published measurements on 103 pairs, whatever face was measured, and the conduction offsets on 40, many of them derived from measured gaps. They were 0.91 and 0.93 eV off (root mean square). Half of the valence offsets were within 0.38 eV, but 19 missed by over 1 eV, and the worst by 3.9 eV. Sorted afterwards, those with a face that is said to be made neutral by a partly filled plane, or with a warning of a field, did no better than predicting no change, and those with a gap of over 6 eV were about 1.2 eV off. The work and the dipole are unchecked. About a fifth of the library was added after this comparison: most of its magnets, ordered alloys and semimetals, every crystal of over 24 atoms, and those with Pr, Nd or a noble gas.", "properties": {"valence offset": {"bar": "missed, with a mean error in a change of 0.92 eV, against a bar of 0.35 and 1.76 for predicting no change", "least_change_taken_as_resolved": "0.95 eV"}, "conduction offset": {"bar": "missed, with a mean error in a change of 0.70 eV, against a bar of 0.35 and 1.42 for predicting no change", "least_change_taken_as_resolved": "0.95 eV"}}}, "known_limit": "Our DFT code often warns that a k-mesh, which is shifted off Γ, lacks the crystal's symmetry. For 107 bulk crystals with that warning, the HSE06 gaps were within 0.1 eV of VASP's. Its effect on the slabs is untested.", "warnings": ["Nothing tests how far the two crystals would react in time, or whether this interface could be grown. Other faces, endings or oxygen contents can give very different values."], "caution": "Some of these results are doubtful; see the notes after them.", "substrate": {"formula": "BiVO4", "space_group": "C2/c", "lattice_lengths_A": [7.231, 11.564, 5.11], "face": "(010)", "cells_in_the_ending": 1, "outer_planes_before_relaxing": "O₂, BiV at 0.9 Å, O₂ at 1.8 Å, O₂ at 2.9 Å", "on_the_relaxed_bare_face": "each element's outermost atom lies at a depth of 0.0 Å for O, 1.0 Å for V and 1.0 Å for Bi", "hse06_gap_eV": 3.01, "r2scan_rvv10_gap_without_spin_orbit_coupling_eV": 2.34, "spin_orbit_coupling_included": true, "bare_ionisation_energy_eV": 7.89, "bare_electron_affinity_eV": 4.88}, "film": {"formula": "Sb2Te3", "space_group": "R-3m", "lattice_lengths_A": [4.282, 4.282, 31.137], "face": "(0001)", "cells_in_the_ending": 1, "outer_planes_before_relaxing": "Te, Sb at 1.7 Å", "on_the_relaxed_bare_face": "each element's outermost atom lies at a depth of 0.0 Å for Te and 1.7 Å for Sb", "note": "The lattice lengths are the unstrained crystal's, and the bare levels the strained film's.", "hse06_gap_eV": null, "r2scan_rvv10_gap_without_spin_orbit_coupling_eV": 0.32, "spin_orbit_coupling_included": true, "bare_ionisation_energy_eV": null, "bare_electron_affinity_eV": null}, "fit": "5 cells of Sb₂Te₃(0001) on 3 of BiVO₄(010), with [10-10] along [102], in 78.5 Å² and 219 atoms; the film is strained by +1.3% and −2.5% in the plane and +0.6% along its normal", "values": {"valence_offset_eV": null, "conduction_offset_eV": null, "work_of_separation_J_per_m2": 0.32, "shortest_distance_across_A": 3.12, "interface_dipole_eV": -0.49, "alignment": null}, "standard_errors": {"valence_offset_eV": null, "conduction_offset_eV": null, "interface_dipole_eV": 0.03}, "definitions": {"valence_offset_eV": "The film's valence edge less the substrate's.", "conduction_offset_eV": "The film's conduction edge less the substrate's.", "work_of_separation_J_per_m2": "The energy to part the interface into two relaxed slabs, with the film still strained.", "shortest_distance_across_A": "The shortest distance between an atom of the substrate and one of the film.", "interface_dipole_eV": "How far joining raises the film's levels against the substrate's, from where a common vacuum level puts them.", "standard_errors": "Rough allowances for tied endings, a field in a slab, charge in r²SCAN's bands or a semimetal's gap on the k-mesh. They aren't statistical, and leave out the method's own error."}, "search": ["the learned potential PET-MAD, with D3's dispersion, relaxed 32 placings of 2 pairs of endings, and has a work of separation of 0.35 J/m² for this one", "BiVO₄ ends, before relaxing and in one cell of its face, in O₂, BiV at 0.9 Å, O₂ at 1.8 Å, O₂ at 2.9 Å", "Sb₂Te₃ ends, before relaxing and in one cell of its face, in Te, Sb at 1.7 Å"], "other_endings": null, "bonding": "shortest distance across 3.12 Å (Te–O, the film's atom first); contacts within 1.17 times their covalent radii and 0.7 Å of both atoms' shortest: none", "structure": {"cell_A": [[5.112, 5.118, 0.0], [-10.219, 5.118, 0.0], [0.0, 0.0, 67.2]], "symbols": "O O Bi V O O O O V Bi O O O O Bi V O O O O V Bi O O O O Bi V O O O O V Bi O O O O Bi V O O O O V Bi O O O O Bi V O O O O V Bi O O O O Bi V O O O O V Bi O O O O Bi V O O O O V Bi O O O O Bi V O O O O V Bi O O O O Bi V O O O O V Bi O O O O Bi V O O O O V Bi O O O O Bi V O O O O V Bi O O O O Bi V O O O O V Bi O O Te Sb Te Sb Te Te Sb Te Sb Te Te Sb Te Sb Te Te Sb Te Sb Te Te Sb Te Sb Te Te Sb Te Sb Te Te Sb Te Sb Te Te Sb Te Sb Te Te Sb Te Sb Te Te Sb Te Sb Te Te Sb Te Sb Te Te Sb Te Sb Te Te Sb Te Sb Te Te Sb Te Sb Te Te Sb Te Sb Te", "substrate_atoms": 144, "positions_from_the_learned_potential_A": [[-3.09, 6.26, 7.14], [-4.59, 9.1, 7.15], [-1.27, 7.68, 8.12], [-3.83, 5.12, 8.08], [-5.14, 5.95, 8.99], [-7.61, 4.29, 8.97], [-2.52, 6.92, 9.93], [-5.13, 8.44, 9.92], [-3.83, 7.68, 10.82], [-6.38, 5.12, 10.83], [-4.52, 6.44, 11.77], [-3.15, 8.91, 11.76], [-5.67, 3.83, 12.87], [-1.99, 6.41, 12.87], [-3.83, 5.12, 13.79], [-1.28, 7.68, 13.79], [-2.55, 8.4, 14.71], [0.0, 6.95, 14.71], [-5.11, 4.39, 15.75], [-2.55, 5.84, 15.75], [-6.39, 5.12, 16.66], [-3.83, 7.68, 16.67], [-7.1, 3.85, 17.59], [-0.56, 6.39, 17.59], [-3.12, 6.39, 18.65], [-4.54, 8.96, 18.65], [-1.28, 7.68, 19.57], [-3.83, 5.12, 19.58], [-5.11, 5.84, 20.49], [-7.66, 4.39, 20.49], [-2.55, 6.95, 21.53], [-5.11, 8.4, 21.53], [-3.83, 7.68, 22.45], [-6.39, 5.12, 22.45], [-4.54, 6.41, 23.37], [-3.12, 8.95, 23.37], [-5.71, 3.79, 24.5], [-1.97, 6.43, 24.48], [-3.84, 5.12, 25.38], [-1.28, 7.66, 25.43], [-2.58, 8.45, 26.33], [0.04, 6.93, 26.32], [-5.06, 4.32, 27.33], [-2.56, 5.96, 27.21], [-6.44, 5.1, 28.18], [-3.8, 7.7, 28.1], [-7.25, 3.93, 29.08], [-0.56, 6.25, 29.1], [-8.2, 6.26, 7.14], [0.52, 3.98, 7.15], [-6.38, 7.68, 8.12], [-8.94, 5.12, 8.08], [-0.04, 0.83, 8.99], [2.61, 4.29, 8.97], [-7.63, 6.92, 9.93], [-0.02, 3.32, 9.92], [1.28, 2.56, 10.82], [3.84, 5.12, 10.83], [0.59, 1.33, 11.77], [1.96, 3.79, 11.76], [-5.67, 8.95, 12.87], [-7.1, 6.41, 12.87], [-8.94, 5.12, 13.79], [-6.39, 7.68, 13.79], [2.56, 3.28, 14.71], [-5.11, 6.95, 14.71], [-5.11, 9.51, 15.75], [-7.66, 5.84, 15.75], [3.83, 5.12, 16.66], [1.28, 2.56, 16.67], [3.12, 3.85, 17.59], [-5.67, 6.39, 17.59], [-8.23, 6.39, 18.65], [0.57, 3.85, 18.65], [-6.39, 7.68, 19.57], [-8.94, 5.12, 19.58], [0.0, 0.72, 20.49], [2.56, 4.39, 20.49], [-7.66, 6.95, 21.53], [0.0, 3.28, 21.53], [1.28, 2.56, 22.45], [3.83, 5.12, 22.45], [0.57, 1.29, 23.37], [1.99, 3.83, 23.37], [-5.69, 8.92, 24.47], [-7.08, 6.44, 24.46], [-8.94, 5.12, 25.35], [-6.38, 7.68, 25.4], [2.55, 3.33, 26.31], [-5.1, 6.91, 26.3], [-5.03, 9.42, 27.27], [-7.71, 5.94, 27.25], [3.9, 5.15, 28.17], [1.29, 2.54, 28.1], [3.21, 4.04, 29.17], [-5.79, 6.22, 29.2], [2.02, 6.26, 7.14], [-4.59, 3.98, 7.15], [-1.27, 2.56, 8.12], [1.28, 5.12, 8.08], [-0.03, 5.95, 8.99], [-2.5, 4.29, 8.97], [-2.53, 1.8, 9.93], [-5.13, 3.32, 9.92], [-3.83, 2.56, 10.82], [-1.27, 5.12, 10.83], [0.6, 6.44, 11.77], [-3.15, 3.79, 11.76], [-0.56, 3.83, 12.87], [-1.99, 1.29, 12.87], [1.28, 5.12, 13.79], [-1.28, 2.56, 13.79], [-2.55, 3.28, 14.71], [0.0, 1.84, 14.71], [0.0, 4.39, 15.75], [2.56, 5.84, 15.75], [-1.28, 5.12, 16.66], [-3.83, 2.56, 16.67], [-1.99, 3.85, 17.59], [-0.56, 1.27, 17.59], [1.99, 6.39, 18.65], [-4.54, 3.85, 18.65], [-1.28, 2.56, 19.57], [1.28, 5.12, 19.58], [0.0, 5.84, 20.49], [-2.55, 4.39, 20.49], [-2.55, 1.84, 21.53], [-5.11, 3.28, 21.53], [-3.83, 2.56, 22.45], [-1.28, 5.12, 22.45], [0.57, 6.41, 23.37], [-3.12, 3.83, 23.37], [-0.59, 3.8, 24.5], [-1.95, 1.33, 24.5], [1.3, 5.12, 25.39], [-1.27, 2.57, 25.44], [-2.58, 3.32, 26.34], [0.05, 1.8, 26.33], [0.03, 4.29, 27.26], [2.55, 5.94, 27.29], [-1.29, 5.12, 28.13], [-3.81, 2.58, 28.12], [-2.08, 3.99, 29.08], [-0.43, 1.2, 29.09], [0.26, 0.42, 60.06], [-0.44, 2.79, 58.36], [1.91, 2.07, 56.37], [1.2, 4.42, 54.39], [-0.52, 2.71, 52.68], [1.91, 2.08, 49.64], [0.2, 0.36, 47.92], [-0.49, 2.73, 45.94], [1.88, 2.04, 43.95], [1.19, 4.41, 42.24], [-0.47, 2.76, 39.2], [1.9, 2.07, 37.48], [0.18, 0.3, 35.5], [-0.55, 2.68, 33.54], [1.8, 1.98, 31.81], [-2.81, 3.49, 60.06], [-3.51, 5.86, 58.36], [-1.15, 5.14, 56.37], [-1.86, 7.5, 54.39], [-3.58, 5.78, 52.68], [-1.15, 5.15, 49.64], [-2.86, 3.43, 47.92], [-3.56, 5.8, 45.94], [-1.18, 5.11, 43.95], [-1.88, 7.48, 42.24], [-3.54, 5.83, 39.2], [-1.16, 5.14, 37.48], [-2.89, 3.41, 35.54], [-3.61, 5.73, 33.53], [-1.22, 5.05, 31.9], [1.28, 4.51, 60.06], [0.58, 6.88, 58.36], [2.94, 6.17, 56.37], [-2.89, 3.4, 54.39], [0.51, 6.8, 52.68], [2.94, 6.17, 49.64], [1.22, 4.45, 47.92], [0.53, 6.83, 45.94], [2.91, 6.13, 43.95], [-2.9, 3.39, 42.24], [0.55, 6.85, 39.2], [2.93, 6.16, 37.48], [1.2, 4.41, 35.52], [0.49, 6.78, 33.54], [2.8, 6.12, 31.83], [-5.87, 6.56, 60.06], [3.65, 3.81, 58.36], [-4.22, 8.22, 56.37], [0.18, 0.33, 54.39], [3.57, 3.73, 52.68], [-4.22, 8.22, 49.64], [-5.93, 6.5, 47.92], [3.6, 3.76, 45.94], [-4.25, 8.18, 43.95], [0.17, 0.32, 42.24], [3.62, 3.78, 39.2], [-4.23, 8.21, 37.48], [-5.98, 6.48, 35.5], [3.52, 3.71, 33.47], [-4.32, 8.11, 31.81], [-1.78, 7.58, 60.06], [-7.6, 4.83, 58.36], [-5.24, 4.12, 56.37], [-5.95, 6.47, 54.39], [-7.67, 4.75, 52.68], [-5.24, 4.12, 49.64], [-1.84, 7.52, 47.92], [-7.65, 4.78, 45.94], [-5.27, 4.08, 43.95], [-5.97, 6.46, 42.24], [-7.63, 4.81, 39.2], [-5.25, 4.11, 37.48], [-1.89, 7.51, 35.53], [-7.7, 4.7, 33.48], [-5.28, 3.98, 31.82]], "relaxed_positions_A": [[-3.09, 6.26, 7.14], [-4.59, 9.1, 7.15], [-1.27, 7.68, 8.12], [-3.83, 5.12, 8.08], [-5.14, 5.95, 8.99], [-7.61, 4.29, 8.97], [-2.52, 6.92, 9.93], [-5.13, 8.44, 9.92], [-3.83, 7.68, 10.82], [-6.38, 5.12, 10.83], [-4.52, 6.44, 11.77], [-3.15, 8.91, 11.76], [-5.67, 3.83, 12.87], [-1.99, 6.41, 12.87], [-3.83, 5.12, 13.79], [-1.28, 7.68, 13.79], [-2.55, 8.4, 14.71], [0.0, 6.95, 14.71], [-5.11, 4.39, 15.75], [-2.55, 5.84, 15.75], [-6.39, 5.12, 16.66], [-3.83, 7.68, 16.67], [-7.1, 3.85, 17.59], [-0.56, 6.39, 17.59], [-3.12, 6.39, 18.65], [-4.54, 8.96, 18.65], [-1.28, 7.68, 19.57], [-3.83, 5.12, 19.58], [-5.11, 5.84, 20.49], [-7.66, 4.39, 20.49], [-2.55, 6.95, 21.53], [-5.11, 8.4, 21.53], [-3.83, 7.68, 22.45], [-6.39, 5.12, 22.45], [-4.54, 6.41, 23.37], [-3.12, 8.95, 23.37], [-5.71, 3.78, 24.49], [-1.97, 6.44, 24.48], [-3.84, 5.12, 25.42], [-1.28, 7.66, 25.43], [-2.58, 8.45, 26.33], [0.03, 6.92, 26.33], [-5.05, 4.31, 27.31], [-2.58, 5.97, 27.22], [-6.43, 5.1, 28.16], [-3.8, 7.71, 28.14], [-7.23, 3.92, 29.07], [-0.56, 6.25, 29.09], [-8.2, 6.26, 7.14], [0.52, 3.98, 7.15], [-6.38, 7.68, 8.12], [-8.94, 5.12, 8.08], [-0.04, 0.83, 8.99], [2.61, 4.29, 8.97], [-7.63, 6.92, 9.93], [-0.02, 3.32, 9.92], [1.28, 2.56, 10.82], [3.84, 5.12, 10.83], [0.59, 1.33, 11.77], [1.96, 3.79, 11.76], [-5.67, 8.95, 12.87], [-7.1, 6.41, 12.87], [-8.94, 5.12, 13.79], [-6.39, 7.68, 13.79], [2.56, 3.28, 14.71], [-5.11, 6.95, 14.71], [-5.11, 9.51, 15.75], [-7.66, 5.84, 15.75], [3.83, 5.12, 16.66], [1.28, 2.56, 16.67], [3.12, 3.85, 17.59], [-5.67, 6.39, 17.59], [-8.23, 6.39, 18.65], [0.57, 3.85, 18.65], [-6.39, 7.68, 19.57], [-8.94, 5.12, 19.58], [0.0, 0.72, 20.49], [2.56, 4.39, 20.49], [-7.66, 6.95, 21.53], [0.0, 3.28, 21.53], [1.28, 2.56, 22.45], [3.83, 5.12, 22.45], [0.57, 1.29, 23.37], [1.99, 3.83, 23.37], [-5.69, 8.91, 24.47], [-7.08, 6.44, 24.46], [-8.94, 5.12, 25.39], [-6.38, 7.68, 25.41], [2.56, 3.33, 26.32], [-5.1, 6.91, 26.31], [-5.02, 9.41, 27.27], [-7.72, 5.95, 27.26], [3.88, 5.14, 28.15], [1.29, 2.54, 28.15], [3.18, 4.03, 29.14], [-5.76, 6.22, 29.17], [2.02, 6.26, 7.14], [-4.59, 3.98, 7.15], [-1.27, 2.56, 8.12], [1.28, 5.12, 8.08], [-0.03, 5.95, 8.99], [-2.5, 4.29, 8.97], [-2.53, 1.8, 9.93], [-5.13, 3.32, 9.92], [-3.83, 2.56, 10.82], [-1.27, 5.12, 10.83], [0.6, 6.44, 11.77], [-3.15, 3.79, 11.76], [-0.56, 3.83, 12.87], [-1.99, 1.29, 12.87], [1.28, 5.12, 13.79], [-1.28, 2.56, 13.79], [-2.55, 3.28, 14.71], [0.0, 1.84, 14.71], [0.0, 4.39, 15.75], [2.56, 5.84, 15.75], [-1.28, 5.12, 16.66], [-3.83, 2.56, 16.67], [-1.99, 3.85, 17.59], [-0.56, 1.27, 17.59], [1.99, 6.39, 18.65], [-4.54, 3.85, 18.65], [-1.28, 2.56, 19.57], [1.28, 5.12, 19.58], [0.0, 5.84, 20.49], [-2.55, 4.39, 20.49], [-2.55, 1.84, 21.53], [-5.11, 3.28, 21.53], [-3.83, 2.56, 22.45], [-1.28, 5.12, 22.45], [0.57, 6.41, 23.37], [-3.12, 3.83, 23.37], [-0.59, 3.79, 24.49], [-1.95, 1.33, 24.49], [1.29, 5.12, 25.42], [-1.27, 2.56, 25.44], [-2.59, 3.32, 26.34], [0.04, 1.8, 26.33], [0.05, 4.29, 27.25], [2.54, 5.95, 27.28], [-1.28, 5.12, 28.11], [-3.81, 2.58, 28.15], [-2.07, 3.98, 29.06], [-0.45, 1.2, 29.07], [0.28, 0.44, 60.06], [-0.42, 2.8, 58.36], [1.93, 2.09, 56.38], [1.22, 4.44, 54.4], [-0.5, 2.72, 52.69], [1.93, 2.09, 49.64], [0.22, 0.38, 47.93], [-0.48, 2.75, 45.94], [1.9, 2.05, 43.96], [1.21, 4.43, 42.25], [-0.45, 2.78, 39.2], [1.92, 2.08, 37.49], [0.19, 0.3, 35.48], [-0.57, 2.68, 33.51], [1.79, 1.98, 31.78], [-2.79, 3.51, 60.06], [-3.49, 5.87, 58.36], [-1.13, 5.16, 56.38], [-1.85, 7.51, 54.4], [-3.56, 5.8, 52.69], [-1.13, 5.17, 49.64], [-2.85, 3.45, 47.93], [-3.54, 5.82, 45.94], [-1.16, 5.12, 43.96], [-1.86, 7.5, 42.25], [-3.52, 5.85, 39.2], [-1.14, 5.15, 37.49], [-2.88, 3.41, 35.52], [-3.61, 5.71, 33.52], [-1.23, 5.05, 31.88], [1.3, 4.53, 60.06], [0.6, 6.9, 58.36], [2.95, 6.19, 56.38], [-2.87, 3.42, 54.4], [0.53, 6.82, 52.69], [2.95, 6.19, 49.64], [1.24, 4.47, 47.93], [0.55, 6.85, 45.94], [2.92, 6.15, 43.96], [-2.88, 3.41, 42.25], [0.57, 6.87, 39.2], [2.95, 6.18, 37.49], [1.21, 4.41, 35.5], [0.48, 6.77, 33.52], [2.78, 6.11, 31.8], [-5.86, 6.58, 60.06], [3.66, 3.83, 58.36], [-4.2, 8.23, 56.38], [0.2, 0.35, 54.4], [3.59, 3.75, 52.69], [-4.2, 8.24, 49.64], [-5.91, 6.52, 47.93], [3.61, 3.77, 45.94], [-4.23, 8.2, 43.96], [0.18, 0.34, 42.25], [3.63, 3.8, 39.2], [-4.21, 8.22, 37.49], [-5.98, 6.48, 35.49], [3.51, 3.7, 33.47], [-4.32, 8.1, 31.79], [-1.77, 7.6, 60.06], [-7.58, 4.85, 58.36], [-5.22, 4.14, 56.38], [-5.93, 6.49, 54.4], [-7.65, 4.77, 52.69], [-5.22, 4.14, 49.64], [-1.82, 7.54, 47.93], [-7.63, 4.8, 45.94], [-5.25, 4.1, 43.96], [-5.95, 6.48, 42.25], [-7.61, 4.82, 39.2], [-5.23, 4.13, 37.49], [-1.89, 7.52, 35.51], [-7.7, 4.69, 33.48], [-5.28, 3.97, 31.79]], "largest_force_eV_per_A": 0.02}, "notes_on_the_results": {"warnings": ["Over the whole zone, and with spin–orbit coupling, HSE06 leaves Sb₂Te₃ next to no gap, so it has no band edges to line up.", "The comparison with measurements had no search of the whole zone, and took every spin–orbit shift from r²SCAN, so it doesn't test how the edges of BiVO₄ are found here.", "Another pair of endings ties with the first, in this ranking or in the potential's alone, so its values could have come first."], "why_null": "Values of hse06_gap_eV, bare_ionisation_energy_eV, bare_electron_affinity_eV, valence_offset_eV, conduction_offset_eV, alignment and other_endings that aren't known to be sound are left out."}, "run_times": ["structure search with the learned potential PET-MAD and D3 (219 atoms): 678 s on 16 vCPUs (AMD EPYC).", "r²SCAN+rVV10 potentials and edges of a bulk crystal in our DFT code, 2 runs (5 to 12 atoms): 5 to 7 s each on 16 vCPUs (AMD EPYC).", "HSE06 band edges of a bulk crystal in our DFT code, 2 runs (5 to 12 atoms): 10 to 14 s each on 16 vCPUs (AMD EPYC).", "r²SCAN+rVV10 relaxation of a slab in our DFT code, 5 runs (75 to 219 atoms): 104 to 1,175 s each on 16 vCPUs (AMD EPYC, Intel Xeon).", "r²SCAN+rVV10 single point of a slab in our DFT code, 5 runs (75 to 219 atoms): 99 to 688 s each on 16 vCPUs (AMD EPYC, Intel Xeon).", "HSE06 band edges of BiVO₄, at listed points and over the zone, in our DFT code (12 atoms): 19 s on 16 vCPUs (AMD EPYC).", "HSE06 band edges of BiVO₄ over the zone, without and with spin–orbit coupling, each started from r²SCAN, in our DFT code (12 atoms): 292 s on 16 vCPUs (Intel Xeon).", "HSE06 band edges of Sb₂Te₃, at listed points and over the zone, in our DFT code (5 atoms): 10 s on 16 vCPUs (AMD EPYC).", "HSE06 band edges of Sb₂Te₃ over the zone, without and with spin–orbit coupling, each started from r²SCAN, in our DFT code (5 atoms): 398 s on 16 vCPUs (Intel Xeon)."]}